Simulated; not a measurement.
{"step": "MoO(OH)Cl2* → MoO2Cl2* + H*", "face": "tetragonal MoSi₂(110)", "method": "r²SCAN+rVV10 single points in two plane-wave PAW programs, our DFT code and VASP 6.6.1 (at 600 eV, mostly on its GW or hard potentials, with real-space projectors and from a rough start in RPBE), on a saddle and the minima on its two sides, as rev-vdW-DF2 made them from a learned potential's path. They share the slab of 84 atoms, the k-mesh and the smearing. Both values are without spin, so that they can be compared. rev-vdW-DF2 found no moment at the saddle, though r²SCAN may have a lower, magnetic state. The minima needn't be the lowest states of the reactants and products, and a star marks what is adsorbed. This tests the programs, and says nothing of the functional's own error.", "bonded": {"before": "Mo to 2 Mo and 2 Si; Cl to 1 Mo (×2); O to 1 Mo", "top": "Mo to 2 Mo and 2 Si; Cl to 1 Mo (×2); H to 1 Mo; O to 1 Mo", "after": "Mo to 2 Mo and 2 Si; Cl to 1 Mo (×2); H to 1 Mo; O to 1 Mo"}, "top_above_the_minimum_before_it_eV": {"our DFT code": 0.98, "VASP": 0.976, "difference": "0.004 eV, 0.4% of their mean size"}, "top_above_the_minimum_after_it_eV": {"our DFT code": 0.426, "VASP": 0.429, "difference": "0.003 eV, 0.7% of their mean size"}, "run_times": ["r²SCAN+rVV10 single point on a slab in our DFT code, with a search for lower electronic states, 3 runs (90 atoms): 104 to 337 s each on 16 vCPUs (AMD EPYC, Intel Xeon)."]}